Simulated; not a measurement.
{"film": "amorphous InGaZnO₄", "defect": "an oxygen vacancy", "series": "Oxygen vacancies in amorphous InGaZnO₄, from site to site", "method": "Plane-wave PAW DFT in our DFT code, at the one k-point (¼, ¼, ¼) and at the film's own fixed lattice. r²SCAN found the structures, with the middle of a smooth cutoff at 330 eV in the searches and then at 540 eV. HSE06, DD-PBE0 and HISS are single points at those structures, at 510 eV. DD-PBE0 has 1/ε∞ = 0.276 of exact exchange, by the film's calculated ε∞, and HISS is a double range-separated hybrid. An even number of electrons was relaxed without spin, and then tested for a lower magnetic state in r²SCAN, but in the hybrids only at saddles with a narrow gap. \"HSE06, relaxed\" is no single point, but has each structure converged again in HSE06. At each charge DFT relaxed starting structures about the site, and for a full shell that stayed there a learned potential proposed more. The lowest form at the site was taken, which needn't be the lowest in the cell. Where hops were searched, it then settled, step by step, into any lower minimum that it reaches with its electrons kept, either over less than 0.2 eV or, if that minimum is no hop away, by a way no higher than its lowest hop. Values are for the settled form unless they say otherwise. A vacancy lies at that O site of the perfect film which is left over when all O are matched to those by the least movement, so it can move while trapped electrons stay on some of the same metals. An ionised one often settles at another site, and its main level then includes that move. Annealing, which wasn't done, would let an ionised one find lower sites and the glass close up further about it, and so raise its levels. A hop moves an O or H by over 1.5 Å to another site, or changes what an H is bonded to. It keeps any trapped electrons at every minimum and saddle on its way, and in r²SCAN has a barrier back of at least 0.15 eV. Its barrier is r²SCAN's highest saddle over the start, with no zero-point energy or correction for images. Where it has several, those within 0.1 eV of that one were tested too, and some lower ones, as where its prefactor is large. Its rate adds the waiting time over any of them that lengthens the wait by a quarter or more in some method. An untested one may still be the slowest. A rate is along that one way, and counts no time in any minimum but the start. A hop's end may fall further. A single hop may be undone, so these aren't the activation energies of diffusion. Climbing-image nudged elastic bands (NEBs) ran towards the likeliest neighbouring minima. A saddle was sought at each hump, and any that converged was relaxed down both sides, until saddles, or NEBs with no hump, joined the two ends, or a few rounds had run. The lowest hops found are given, with each sort of end in turn. Rates are from harmonic transition-state theory with quantum modes and no thermal expansion, times Skodje and Truhlar's tunnelling factor for a parabolic barrier. A prefactor is one saddle's rate divided by exp(−barrier/kT), so it includes the zero-point energy, which the barrier leaves out. Every method's rate has r²SCAN's prefactor, in which any other mode within 15 cm⁻¹ of zero counts as 15. The modes are the whole cell's, at the lower cutoff. Structures and charges are r²SCAN's. In, Ga and Zn count as bonded to O within 2.65, 2.35 and 2.5 Å, and to H within 2.45, 2.2 and 2.25. A bond to O is broken or made if it passes that by 0.15 Å on both sides. Coordinates are in Å from the O, the vacant site, the H or the middle of two H.", "film's_making": "The film is modelled by 8 cubic, periodic and stoichiometric cells of 168 atoms, with no surface and no hydrogen of their own. A learned potential cooled each from a melt, at 10 K/ps from 1,900 to 700 K, at no pressure. r²SCAN relaxed the cells to zero pressure, though a cube keeps a shear stress of about 1 GPa, and aged them: it put a vacancy (neutral, and +2) or a proton at each O, or a hydride beside each metal atom, relaxed, undid that and relaxed again, and kept any form that was over 0.04 eV lower with no O–O or metal–metal bond. A wider search can still find lower ones. A sputtered or ALD film isn't made so, and its structure may differ.", "known_errors": "At 34 sites r²SCAN's search was repeated with twice the effort and another seed. Of their 50 lowest barriers, 37 stayed within 0.05 eV. The rest moved by a median of 24%, and three several-fold, mostly as the defect began in another form. At the full cutoff and with opposite finite differences, 12 hops' r²SCAN prefactors moved by 0.08 of a decade (root mean square; 20%), but the harmonic approximation itself wasn't tested. Converged again in cells eight times as large, in r²SCAN at the lower cutoff, 61 barriers moved by 0.10 eV (root mean square; 12% of their mean), and most where the defect rearranges the film widely. Nine more had saddles whose filled level lay over r²SCAN's conduction edge or within 0.3 eV of it, and at least four of those ionised. Even with their electrons kept at the defect, the nine fell by 25% on average (17% in HSE06 at those structures), and two by over 75%. At the same structures, 31 r²SCAN barriers differed in VASP by 0.05 eV (root mean square; 6%). Against the RPA at the same structures, 36 barriers of defects with H were on average 12% lower in r²SCAN, and 7 to 8% in HSE06 and DD-PBE0, while HISS's scattered by 12%. For 24 of bare vacancies, the root mean square difference was 5% in HSE06 and DD-PBE0, 10% in r²SCAN and 14% in HISS. ", "lab_check": "We found no measured barrier or rate that is known to be this defect's, so these values are unchecked. Models of films' anneals and transistors' drift that were built on like calculations have missed their tests against measurements.", "cell": {"atoms": "In24 Ga24 Zn24 O96", "side_Å": 12.75, "film's_density_g/cm³": 5.84}, "site": "cell 6, site 161 (InGa3), an O that was chosen at random, apart from its cell's others", "charges": [{"charge": "+2", "start": {"vacant_O_site_in_the_perfect_film,_which_isn't_the_chosen_one": {"its_metals_(and_how_many_O_each_has)": "Ga at 1.92 Å (6 O), In at 2.10 Å (6 O), In at 2.12 Å (6 O)", "Bader_charge_e": -1.3, "electron's_potential_energy_over_the_mean_at_O_eV": 0.6}}, "search": "21 relaxations at neighbouring places, 54 NEBs and 72 saddles", "hops": [{"hop": "the vacancy moves", "saddles_on_the_way": 3, "film's_change": {"furthest_move": "O by 2.62 Å", "move_over_0.5_Å": "2 O, 1 Zn and 1 Ga", "bonds_broken": "1 Ga–O and 3 Zn–O", "bonds_made": "2 In–O, 2 Ga–O and 1 Zn–O"}, "saddle": {"its_unstable_mode_moves_most": "O", "moving_O's_metals": "Ga at 1.86 Å (4 O), Ga at 2.14 Å (5 O), Zn at 2.41 Å (5 O), In at 2.47 Å (6 O)", "atoms_within_3.5_Å_of_the_moving_O_xyz": "O 0.00 0.00 0.00; Ga -1.14 0.23 -1.45; Ga -1.47 0.16 1.54; Zn 0.66 -1.95 1.25; O -1.74 1.67 0.32; In 2.29 -0.60 -0.70; In 0.31 2.58 0.73; O -0.38 -0.99 2.60; O 1.19 -2.50 -0.62; O 2.37 -0.82 1.43; O -0.88 -1.41 -2.41; O 1.03 1.48 2.53; O -0.51 1.52 -2.72; O 1.93 -0.28 -2.68", "imaginary_wavenumber_cm⁻¹": 110}, "end": {"metals_about_the_emptied_site": "InGa2Zn2"}, "end_over_the_start_eV": {"r²SCAN": -0.11, "HSE06": -0.1, "DD-PBE0": -0.1, "HISS": -0.11, "HSE06, relaxed": -0.07}, "barrier_eV": {"r²SCAN": 0.44, "HSE06": 0.55, "DD-PBE0": 0.58, "HISS": 0.72, "HSE06, relaxed": 0.58}, "barrier's_range_across_methods": {"eV": 0.28, "percent_of_their_mean": 49}, "zero-point_change_eV": -0.06, "rates": {"100 °C": {"prefactor_THz": 100.0, "log10_of_the_rate_per_second": {"r²SCAN": 8.0, "HSE06": 6.6, "DD-PBE0": 6.2, "HISS": 4.2, "HSE06, relaxed": 6.1}, "range_in_decades": 3.8}, "250 °C": {"prefactor_THz": 82.0, "log10_of_the_rate_per_second": {"r²SCAN": 9.6, "HSE06": 8.6, "DD-PBE0": 8.4, "HISS": 6.9, "HSE06, relaxed": 8.3}, "range_in_decades": 2.7}, "400 °C": {"prefactor_THz": 75.0, "log10_of_the_rate_per_second": {"r²SCAN": 10.6, "HSE06": 9.8, "DD-PBE0": 9.6, "HISS": 8.5, "HSE06, relaxed": 9.5}, "range_in_decades": 2.1}}}, {"hop": "the vacancy moves", "saddles_on_the_way": 2, "film's_change": {"furthest_move": "O by 2.03 Å", "move_over_0.5_Å": "3 O, 1 Ga and 1 Zn", "bonds_broken": "1 In–O, 1 Ga–O and 3 Zn–O", "bonds_made": "2 In–O, 1 Ga–O and 1 Zn–O"}, "saddle": {"its_unstable_mode_moves_most": "O", "moving_O's_metals": "Ga at 1.80 Å (4 O), In at 2.12 Å (6 O)", "atoms_within_3.5_Å_of_the_moving_O_xyz": "O 0.00 0.00 0.00; Ga -1.04 -1.42 0.36; In 0.31 1.93 -0.82; Zn -1.58 0.09 -2.19; In 0.46 1.20 2.46; O -1.44 0.17 2.41; O -2.60 -0.99 -0.67; O 2.37 1.21 -1.07; O 0.17 2.73 1.09; O -0.60 -2.90 -0.80; O 2.44 -1.74 -0.97; O -0.26 1.53 -2.86; O -1.27 -2.47 1.87; Ga 2.75 -0.32 -2.03", "imaginary_wavenumber_cm⁻¹": 151}, "end": {"metals_about_the_emptied_site": "InGa2Zn"}, "end_over_the_start_eV": {"r²SCAN": 0.03, "HSE06": 0.15, "DD-PBE0": 0.18, "HISS": 0.31, "HSE06, relaxed": 0.18}, "barrier_eV": {"r²SCAN": 0.56, "HSE06": 0.61, "DD-PBE0": 0.62, "HISS": 0.65, "HSE06, relaxed": 0.64}, "barrier's_range_across_methods": {"eV": 0.09, "percent_of_their_mean": 15}, "zero-point_change_eV": -0.04, "rates": {"100 °C": {"prefactor_THz": 12.0, "log10_of_the_rate_per_second": {"r²SCAN": 5.5, "HSE06": 4.9, "DD-PBE0": 4.8, "HISS": 4.2, "HSE06, relaxed": 4.5}, "range_in_decades": 1.3}, "250 °C": {"prefactor_THz": 10.0, "log10_of_the_rate_per_second": {"r²SCAN": 7.6, "HSE06": 7.2, "DD-PBE0": 7.1, "HISS": 6.7, "HSE06, relaxed": 6.9}, "range_in_decades": 0.9}, "400 °C": {"prefactor_THz": 9.5, "log10_of_the_rate_per_second": {"r²SCAN": 8.8, "HSE06": 8.4, "DD-PBE0": 8.4, "HISS": 8.1, "HSE06, relaxed": 8.2}, "range_in_decades": 0.7}}}, {"hop": "the vacancy moves", "saddles_on_the_way": 2, "film's_change": {"furthest_move": "O by 2.98 Å", "move_over_0.5_Å": "3 O, 1 In, 1 Zn and 1 Ga", "bonds_broken": "2 In–O, 1 Ga–O and 2 Zn–O", "bonds_made": "3 In–O and 2 Ga–O"}, "saddle": {"its_unstable_mode_moves_most": "O", "moving_O's_metals": "Zn at 1.92 Å (4 O), Ga at 2.00 Å (5 O), In at 2.05 Å (5 O)", "atoms_within_3.5_Å_of_the_moving_O_xyz": "O 0.00 0.00 0.00; Zn -0.11 -0.69 1.80; Ga -1.63 0.81 -0.85; In 1.98 0.49 -0.18; O -2.45 0.12 0.64; O -1.37 -0.58 -2.10; O 1.76 0.27 2.03; In -1.11 -2.41 -0.90; O 1.63 0.81 -2.20; Zn 0.50 -0.64 -2.95; O -1.05 2.37 -1.93; O 0.82 -3.24 -0.45; O -1.11 0.24 3.17; O 3.17 -1.31 0.03", "imaginary_wavenumber_cm⁻¹": 76}, "end": {"metals_about_the_emptied_site": "In2GaZn"}, "end_over_the_start_eV": {"r²SCAN": -0.23, "HSE06": -0.21, "DD-PBE0": -0.2, "HISS": -0.14}, "barrier_eV": {"r²SCAN": 0.56, "HSE06": 0.53, "DD-PBE0": 0.53, "HISS": 0.5, "HSE06, relaxed": 0.54}, "barrier's_range_across_methods": {"eV": 0.06, "percent_of_their_mean": 12}, "zero-point_change_eV": 0.05, "rates": {"100 °C": {"prefactor_THz": 0.32, "log10_of_the_rate_per_second": {"r²SCAN": 3.9, "HSE06": 4.3, "DD-PBE0": 4.4, "HISS": 4.8, "HSE06, relaxed": 4.2}, "range_in_decades": 0.9}, "250 °C": {"prefactor_THz": 0.41, "log10_of_the_rate_per_second": {"r²SCAN": 6.2, "HSE06": 6.5, "DD-PBE0": 6.5, "HISS": 6.8, "HSE06, relaxed": 6.4}, "range_in_decades": 0.6}, "400 °C": {"prefactor_THz": 0.46, "log10_of_the_rate_per_second": {"r²SCAN": 7.5, "HSE06": 7.7, "DD-PBE0": 7.7, "HISS": 7.9, "HSE06, relaxed": 7.6}, "range_in_decades": 0.5}}, "notes": ["At the end, relaxing in HSE06 led to another structure, with a move of 1.4 Å, so that has no value."]}]}, {"charge": "0", "start": {"vacant_O_site_in_the_perfect_film": {"its_metals_(and_how_many_O_each_has)": "Ga at 1.89 Å (4 O), Ga at 1.97 Å (5 O), Ga at 2.22 Å (6 O), In at 2.36 Å (6 O)", "Bader_charge_e": -1.31, "electron's_potential_energy_over_the_mean_at_O_eV": -0.39}, "trapped_electrons": {"of_the_highest_filled_level": "Ga with 3 O has 30% (and gains 0.83 e), In with 5 O has 5% (and gains 0.13 e)", "closest_of_those_metals": "Ga–In at 3.53 Å, against 3.75 in the perfect film"}}, "search": "14 relaxations at neighbouring places, 11 NEBs and 16 saddles", "ionising": "It can give electrons to the conduction band. In r²SCAN the lowest such way found has its top 0.20 eV over the start. That is only an upper bound, and has no rate, since the band lies well over its true edge at this k-point. That way is lower than any hop that was found at this charge, so in r²SCAN it would probably ionise first.", "hops": [{"hop": "the vacancy moves", "saddles_on_the_way": 1, "film's_change": {"furthest_move": "O by 2.87 Å", "move_over_0.5_Å": "2 O and 1 Ga", "bonds_broken": "2 In–O, 1 Ga–O and 2 Zn–O", "bonds_made": "3 In–O and 3 Ga–O"}, "saddle": {"its_unstable_mode_moves_most": "O", "moving_O's_metals": "Ga at 1.79 Å (3 O), Ga at 2.00 Å (4 O)", "atoms_within_3.5_Å_of_the_moving_O_xyz": "O 0.00 0.00 0.00; Ga -0.01 1.74 0.39; Ga -1.20 -0.58 -1.49; Ga 1.33 -1.55 1.63; O 0.34 -1.09 -2.40; Zn -2.06 -1.46 0.93; Ga 2.10 -1.25 -1.47; O 1.56 -2.39 -0.02; O -0.36 -2.25 1.93; O -0.27 2.14 2.12; O -0.88 2.89 -0.69; O -2.22 0.79 -2.27; O 1.14 -0.25 3.07; O -2.36 -0.20 2.54; Zn -0.08 -3.47 0.22", "imaginary_wavenumber_cm⁻¹": 199}, "end": {"trapped_electrons": {"of_the_highest_filled_level": "Zn with 3 O has 22% (and gains 0.52 e), Ga with 3 O has 21% (and gains 0.67 e)", "closest_of_those_metals": "Zn–Ga at 2.36 Å, against 3.11 in the perfect film"}, "metals_about_the_emptied_site": "Ga2Zn"}, "end_over_the_start_eV": {"r²SCAN": -1.08, "HSE06": -1.1, "DD-PBE0": -1.12, "HISS": -1.1, "HSE06, relaxed": -1.1}, "barrier_eV": {"r²SCAN": 1.21, "HSE06": 1.42, "DD-PBE0": 1.54, "HISS": 1.86, "HSE06, relaxed": 1.41}, "barrier's_range_across_methods": {"eV": 0.65, "percent_of_their_mean": 43}, "zero-point_change_eV": -0.08, "rates": {"100 °C": {"prefactor_THz": 320.0, "log10_of_the_rate_per_second": {"DD-PBE0": -6.2}}, "250 °C": {"prefactor_THz": 250.0, "log10_of_the_rate_per_second": {"DD-PBE0": -0.4}}, "400 °C": {"prefactor_THz": 220.0, "log10_of_the_rate_per_second": {"DD-PBE0": 2.8}}}, "notes": ["At the saddle, in r²SCAN, HSE06, HISS and relaxed HSE06, the highest filled level lies over the conduction edge or within 0.3 eV of it, so in a larger cell the band may take its electrons."]}], "notes": ["At the start, in r²SCAN, the highest filled level lies over the conduction edge or within 0.3 eV of it, so in a larger cell the band may take its electrons."]}], "note_on_the_runs": "A run of rough relaxations has up to four, with the time of all and the steps of the longest.", "run_times": ["rough r²SCAN relaxations of a search, in our DFT code, 12 runs (167 atoms): 65 to 602 s each on 8 vCPUs (AMD EPYC, Intel Xeon).", "rough r²SCAN bands, with their saddles and descents, in our DFT code, 65 runs (167 atoms): 156 to 1,351 s each on 8 vCPUs (AMD EPYC, Intel Xeon).", "r²SCAN saddle search and single point, in our DFT code, 5 runs (167 atoms): 179 to 924 s each on 8 vCPUs (AMD EPYC, Intel Xeon).", "single points in HSE06, DD-PBE0, HISS, with the search for lower states, in our DFT code, 7 runs (167 atoms): 36 to 122 s each on one H200.", "HSE06 saddle search and single point, in our DFT code, 4 runs (167 atoms): 26 to 30 s each on one H200.", "r²SCAN relaxation and single point, in our DFT code, 4 runs (167 atoms): 163 to 207 s each on 8 vCPUs (AMD EPYC).", "HSE06 relaxation and single point, in our DFT code, 4 runs (167 atoms): 23 to 28 s each on one H200.", "the whole cell's rough r²SCAN force constants, by finite differences, in our DFT code, 6 runs (167 atoms): 156 to 193 s each on one H200.", "single points in HSE06, DD-PBE0, HISS, with the search for lower states, in our DFT code (167 atoms): 41 s on one H100."]}